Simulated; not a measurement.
{"series": "Adsorption of water and the alcohols, ROH, on bare rutile SnO₂(110)", "what_changes": "the group R", "about": "These values are gathered from the members' own records, and the series may have further members that aren't given here. A pair of members is compared in the methods that have both. The methods disagree on it if two put it in opposite orders, each by more than any stated margin, and it's otherwise too close to tell if one is within that margin. Signs are counted likewise. A percentage is null where the mean size is within the margin. Agreement between methods doesn't show that they're right.", "quantities": [{"quantity": "adsorption energy, in eV", "methods_and_checks": ["Plane-wave PAW DFT, with one adsorbate in a periodic slab's cell. A learned potential proposed the poses, r²SCAN+rVV10 relaxed the best, and the other functionals took its lowest structure, which they relaxed again on metals and left as it was elsewhere, so another form may be lower in them. Each value is for the lowest structure found in which the adsorbate stays whole, counted from the clean slab and the free adsorbate, and is negative for binding. A member that reacted in every start, or in effect in its lowest structure, is missing. Reactions weren't searched for and no barrier was calculated, so a member with no remark on a lower product may be only metastable too. Members can also differ in their cell, as each one's coverage shows, and unlike surfaces in their slab's thickness and in how fully they're ended."], "members": [{"member": "MeOH", "note": "0.8 per nm²; O bonded to the surface's Sn at 2.13 Å, hydrogen-bonded", "r²SCAN+rVV10": -1.91, "rev-vdW-DF2": -1.66, "RPBE-D3": -1.44, "HSE06-D3": -1.81, "ωB97M-V": -1.89}, {"member": "EtOH", "note": "0.8 per nm²; O bonded to the surface's Sn at 2.13 Å, hydrogen-bonded", "r²SCAN+rVV10": -2.04, "rev-vdW-DF2": -1.76, "RPBE-D3": -1.52, "HSE06-D3": -1.96, "ωB97M-V": -2.06}, {"member": "iPrOH", "note": "0.8 per nm²; O bonded to the surface's Sn at 2.15 Å, hydrogen-bonded", "r²SCAN+rVV10": -2.11, "rev-vdW-DF2": -1.81, "RPBE-D3": -1.58, "HSE06-D3": -2.06, "ωB97M-V": -2.14}], "agreement": {"margin": 0.05, "all methods": {"on_each_member's_sign": {"agree": 3, "disagree": 0}, "on_each_pair's_order": {"agree": 2, "disagree": 0, "too_close_to_tell": 1}}, "rev-vdW-DF2 against r²SCAN+rVV10": {"on_each_member's_sign": {"agree": 3, "disagree": 0}, "on_each_pair's_order": {"agree": 2, "disagree": 0, "too_close_to_tell": 1}, "mean_difference": 0.277, "mean_absolute_difference_as_percent_of_the_mean_size": 13.7, "mean_absolute_difference_in_changes_between_members_as_percent_of_their_mean_size": 25.0}, "RPBE-D3 against r²SCAN+rVV10": {"on_each_member's_sign": {"agree": 3, "disagree": 0}, "on_each_pair's_order": {"agree": 3, "disagree": 0}, "mean_difference": 0.507, "mean_absolute_difference_as_percent_of_the_mean_size": 25.1, "mean_absolute_difference_in_changes_between_members_as_percent_of_their_mean_size": 30.0}, "HSE06-D3 against r²SCAN+rVV10": {"on_each_member's_sign": {"agree": 3, "disagree": 0}, "on_each_pair's_order": {"agree": 3, "disagree": 0}, "mean_difference": 0.0767, "mean_absolute_difference_as_percent_of_the_mean_size": 3.8, "mean_absolute_difference_in_changes_between_members_as_percent_of_their_mean_size": 25.0}, "ωB97M-V against r²SCAN+rVV10": {"on_each_member's_sign": {"agree": 3, "disagree": 0}, "on_each_pair's_order": {"agree": 3, "disagree": 0}, "mean_difference": -0.01, "mean_absolute_difference_as_percent_of_the_mean_size": 1.2, "mean_absolute_difference_in_changes_between_members_as_percent_of_their_mean_size": 25.0}}}]}